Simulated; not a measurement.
{"series": "The ideal strength of β-Si3N4-type crystals in tension along [1 0 -1 0]", "what_changes": "the crystal", "about": "These values are gathered from the members' own records, and the series may have further members that aren't given here. A pair of members is compared in the methods that have both. The methods disagree on it if two put it in opposite orders, each by more than any stated margin, and it's otherwise too close to tell if one is within that margin. Signs are counted likewise. A percentage is null where the mean size is within the margin. Agreement between methods doesn't show that they're right.", "quantities": [{"quantity": "the peak stress, in GPa", "methods_and_checks": ["The ideal strength is the first peak of the true stress against the engineering strain, along a path that keeps the cell's periodicity and the symmetry that the load leaves. It is an upper bound for a crystal with no defects, and real ones usually fail far below it. Each functional followed its own path in VASP 6.6.1 (a patched build), but any value of HSE06's is an estimate from a single point. On the cases calculated so far, the main method missed its check against published measurements, most of them taken from abstracts or at second hand: the limit in tension should be at least the strength of the best whiskers, nanowires and sheets, and was 2.4 times that at the median of 31 axes. But it was over 10% below in 5, mostly fcc metals along [1 1 0], whose measurements are themselves doubtful. Over all, the order was right in 84% of the pairs whose measurements differ by over 30%."], "members": [{"member": "β-Si3N4-type Si3N4", "r2SCAN": 62.8, "PBEsol": 59.9, "RPBE": 53.7, "HSE06": 64.5}, {"member": "β-Si3N4-type Ge3N4", "r2SCAN": 43.3, "PBEsol": 35.9, "RPBE": 34.1, "HSE06": 47.4}], "agreement": {"margin": 0.2, "all methods": {"on_each_member's_sign": {"agree": 2, "disagree": 0}, "on_each_pair's_order": {"agree": 1, "disagree": 0}}, "PBEsol against r2SCAN": {"on_each_member's_sign": {"agree": 2, "disagree": 0}, "on_each_pair's_order": {"agree": 1, "disagree": 0}, "mean_difference": -5.15, "mean_absolute_difference_as_percent_of_the_mean_size": 9.7, "mean_absolute_difference_in_changes_between_members_as_percent_of_their_mean_size": 23.1}, "RPBE against r2SCAN": {"on_each_member's_sign": {"agree": 2, "disagree": 0}, "on_each_pair's_order": {"agree": 1, "disagree": 0}, "mean_difference": -9.15, "mean_absolute_difference_as_percent_of_the_mean_size": 17.2, "mean_absolute_difference_in_changes_between_members_as_percent_of_their_mean_size": 0.5}, "HSE06 against r2SCAN": {"on_each_member's_sign": {"agree": 2, "disagree": 0}, "on_each_pair's_order": {"agree": 1, "disagree": 0}, "mean_difference": 2.9, "mean_absolute_difference_as_percent_of_the_mean_size": 5.5, "mean_absolute_difference_in_changes_between_members_as_percent_of_their_mean_size": 12.3}}}, {"quantity": "the strain at the peak, in per cent", "methods_and_checks": ["The ideal strength is the first peak of the true stress against the engineering strain, along a path that keeps the cell's periodicity and the symmetry that the load leaves. It is an upper bound for a crystal with no defects, and real ones usually fail far below it. Each functional followed its own path in VASP 6.6.1 (a patched build), but any value of HSE06's is an estimate from a single point. On the cases calculated so far, the main method missed its check against published measurements, most of them taken from abstracts or at second hand: the limit in tension should be at least the strength of the best whiskers, nanowires and sheets, and was 2.4 times that at the median of 31 axes. But it was over 10% below in 5, mostly fcc metals along [1 1 0], whose measurements are themselves doubtful. Over all, the order was right in 84% of the pairs whose measurements differ by over 30%."], "members": [{"member": "β-Si3N4-type Si3N4", "r2SCAN": 21.6, "PBEsol": 22.5, "RPBE": 21.2}, {"member": "β-Si3N4-type Ge3N4", "r2SCAN": 22.5, "PBEsol": 17.5, "RPBE": 21.2}], "agreement": {"margin": 2.0, "all methods": {"on_each_member's_sign": {"agree": 2, "disagree": 0}, "on_each_pair's_order": {"agree": 0, "disagree": 0, "too_close_to_tell": 1}}, "PBEsol against r2SCAN": {"on_each_member's_sign": {"agree": 2, "disagree": 0}, "on_each_pair's_order": {"agree": 0, "disagree": 0, "too_close_to_tell": 1}, "mean_difference": -2.05, "mean_absolute_difference_as_percent_of_the_mean_size": 13.4, "mean_absolute_difference_in_changes_between_members_as_percent_of_their_mean_size": null}, "RPBE against r2SCAN": {"on_each_member's_sign": {"agree": 2, "disagree": 0}, "on_each_pair's_order": {"agree": 0, "disagree": 0, "too_close_to_tell": 1}, "mean_difference": -0.85, "mean_absolute_difference_as_percent_of_the_mean_size": 3.9, "mean_absolute_difference_in_changes_between_members_as_percent_of_their_mean_size": null}}}]}